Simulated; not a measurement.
{"material": "amorphous Si₇₁La₂₉ oxide", "family": "silicate, aluminate and oxynitride glasses", "design": {"Al": 0, "Mg": 0, "Sr": 0, "La": 29, "Y": 0, "Sc": 0, "Ta": 0, "Ti": 0, "nitrogen": 0}, "nominal_atomic_percent": {"Si": 24.87, "La": 10.16, "O": 64.97}, "method": "One small cell of this glass, which a learned potential quenched from the melt. r²SCAN in the DFT code relaxed the atoms without spin, in a cell whose volume the potential had set, and HSE06 was run on the result. A gap lies between a cell's highest filled and lowest empty levels at Γ, so tail and defect states count. The formation energy is from the elements' crystals and O₂ and N₂ molecules, with no correction. The quench is many orders of magnitude faster than any real melt's, and the glass has no hydrogen or pores, so a deposited film may be denser or lighter. This composition may crystallise or unmix when it is really melted.", "check_against_measurements": "None of these values has been checked against measurements.", "atoms_in_the_cell": {"La": 8, "O": 52, "Si": 20}, "shows_crystalline_order": false, "formation_energy_ev_per_atom": -3.155, "r2scan_gap_ev": 4.693, "hse06_gap_ev": 6.072, "relaxation": {"converged": true, "steps": 7, "energy_change_ev": -0.11, "largest_force_left_ev_per_angstrom": 0.037}, "structure_from_the_learned_potential": {"cubic_cell_side_angstrom": 10.644, "positions_angstrom": {"La": [[9.823, 9.062, 6.45], [8.22, 5.119, 5.893], [0.165, 6.161, 8.42], [5.434, 5.842, 2.163], [9.357, 1.92, 7.985], [2.916, 7.341, 5.725], [4.815, 5.231, 8.753], [1.782, 8.076, 1.465]], "O": [[9.707, 2.987, 1.913], [9.816, 8.811, 0.823], [4.049, 7.351, 8.733], [1.427, 3.702, 0.193], [0.678, 10.326, 5.175], [8.421, 0.482, 6.124], [3.109, 1.764, 1.121], [5.144, 9.642, 9.553], [0.345, 0.052, 8.099], [6.364, 6.293, 7.134], [0.549, 9.98, 2.569], [6.458, 7.703, 2.9], [7.847, 9.797, 9.915], [5.836, 4.323, 4.09], [0.588, 1.285, 0.539], [2.294, 2.676, 6.612], [9.795, 8.271, 8.866], [7.353, 2.028, 4.215], [2.948, 0.221, 7.449], [9.825, 6.696, 6.425], [6.65, 0.876, 8.511], [8.64, 5.296, 1.151], [3.853, 8.117, 0.677], [8.804, 5.154, 9.099], [7.502, 7.88, 5.358], [5.815, 1.097, 6.058], [6.885, 8.946, 7.639], [1.584, 5.414, 2.238], [2.814, 3.306, 3.187], [2.33, 1.985, 9.227], [10.591, 3.868, 6.983], [2.3, 8.671, 3.8], [1.527, 8.519, 7.246], [2.442, 9.39, 9.554], [1.336, 6.344, 10.549], [7.096, 3.456, 2.075], [2.667, 0.668, 3.502], [7.904, 7.294, 10.424], [3.657, 5.115, 0.493], [7.126, 3.136, 7.295], [6.375, 5.254, 10.41], [1.465, 4.668, 4.899], [8.793, 4.738, 3.742], [8.856, 8.938, 3.334], [6.739, 10.098, 4.224], [4.921, 8.181, 5.916], [8.985, 0.506, 1.722], [4.548, 2.454, 7.923], [5.015, 1.961, 2.971], [3.521, 5.908, 3.776], [2.261, 5.252, 7.293], [8.982, 2.042, 10.126]], "Si": [[3.024, 1.802, 7.775], [3.909, 8.586, 9.765], [6.578, 9.942, 8.913], [1.757, 9.894, 8.106], [8.617, 4.126, 2.281], [2.057, 5.099, 0.662], [9.625, 9.759, 2.158], [1.474, 4.083, 6.443], [2.38, 4.799, 3.556], [1.582, 10.144, 3.893], [9.679, 1.743, 0.88], [7.953, 5.657, 10.357], [8.86, 8.54, 10.126], [6.322, 7.814, 6.571], [6.049, 1.947, 7.425], [3.416, 1.88, 2.729], [7.308, 8.625, 3.87], [1.884, 2.143, 0.126], [7.138, 0.721, 5.155], [6.265, 2.94, 3.406]]}}, "structure_relaxed_by_dft": {"cubic_cell_side_angstrom": 10.644, "positions_angstrom": {"La": [[9.797, 9.093, 6.469], [8.287, 5.168, 5.902], [0.221, 6.177, 8.423], [5.48, 5.788, 2.174], [9.353, 1.981, 7.996], [2.97, 7.382, 5.725], [4.806, 5.226, 8.778], [1.772, 8.109, 1.456]], "O": [[9.738, 2.979, 1.944], [9.773, 8.789, 0.847], [4.018, 7.336, 8.716], [1.425, 3.718, 0.205], [0.661, 10.352, 5.172], [8.392, 0.493, 6.148], [3.109, 1.754, 1.097], [5.125, 9.612, 9.543], [0.342, 0.082, 8.128], [6.375, 6.299, 7.126], [0.526, 9.969, 2.571], [6.469, 7.688, 2.933], [7.834, 9.775, 9.926], [5.766, 4.278, 4.014], [0.589, 1.296, 0.524], [2.277, 2.666, 6.619], [9.808, 8.259, 8.897], [7.329, 2.034, 4.24], [2.937, 0.222, 7.477], [9.861, 6.731, 6.418], [6.626, 0.858, 8.522], [8.648, 5.231, 1.1], [3.836, 8.099, 0.663], [8.837, 5.152, 9.042], [7.52, 7.895, 5.375], [5.787, 1.095, 6.073], [6.899, 8.932, 7.664], [1.606, 5.42, 2.25], [2.875, 3.321, 3.152], [2.332, 2.032, 9.22], [10.613, 3.907, 6.993], [2.29, 8.699, 3.799], [1.52, 8.533, 7.244], [2.423, 9.371, 9.559], [1.393, 6.347, 10.555], [7.105, 3.416, 2.056], [2.629, 0.686, 3.471], [7.893, 7.254, 10.42], [3.687, 5.08, 0.51], [7.124, 3.113, 7.318], [6.393, 5.215, 10.372], [1.45, 4.616, 4.874], [8.753, 4.755, 3.718], [8.831, 8.976, 3.349], [6.711, 10.106, 4.245], [4.95, 8.252, 5.942], [8.985, 0.517, 1.706], [4.544, 2.454, 7.919], [5.023, 1.897, 2.928], [3.527, 5.909, 3.821], [2.297, 5.259, 7.243], [8.974, 2.102, 10.151]], "Si": [[3.023, 1.806, 7.773], [3.893, 8.563, 9.758], [6.569, 9.93, 8.921], [1.736, 9.899, 8.116], [8.614, 4.105, 2.269], [2.086, 5.108, 0.683], [9.604, 9.764, 2.16], [1.491, 4.088, 6.429], [2.397, 4.795, 3.564], [1.558, 10.16, 3.9], [9.686, 1.757, 0.88], [7.97, 5.619, 10.309], [8.842, 8.515, 10.134], [6.332, 7.825, 6.586], [6.042, 1.932, 7.434], [3.421, 1.872, 2.699], [7.288, 8.638, 3.888], [1.887, 2.165, 0.121], [7.114, 0.726, 5.181], [6.254, 2.896, 3.374]]}}, "run_times": ["a learned potential's quench at 7 K/ps in LAMMPS, 4 melts to a run, 4 runs (397 to 402 atoms): 4,342 to 4,796 s each on 4 vCPUs (AMD EPYC).", "a learned potential's quench of 6 small cells in LAMMPS (80 atoms): 245 s on 4 vCPUs (AMD EPYC).", "r²SCAN relaxation, 6 runs (80 atoms): 34 to 88 s each on 16 vCPUs (AMD EPYC, Intel Xeon).", "r²SCAN single point, 6 runs (80 atoms): 6 to 14 s each on 16 vCPUs (AMD EPYC, Intel Xeon).", "HSE06 single point, 6 runs (80 atoms): 13 to 40 s each on 16 vCPUs (AMD EPYC)."]}